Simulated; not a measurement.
{"series": "On oxides, POCl₃ hands one Cl to a metal atom, while the rest of it bonds to an O atom", "what_changes": "the surface", "about": "These values are gathered from the members' own records, and the series may have further members that aren't given here. A pair of members is compared in the methods that have both. The methods disagree on it if two put it in opposite orders, each by more than any stated margin, and it's otherwise too close to tell if one is within that margin. Signs are counted likewise. A percentage is null where the mean size is within the margin. Agreement between methods doesn't show that they're right.", "quantities": [{"quantity": "the barrier from the lowest earlier minimum on the surface to the saddle, in eV"}, {"quantity": "the largest rise on the whole way from the reactants to the products, any desorption included, in eV"}, {"quantity": "the saddle's energy from the gas, in eV", "methods_and_checks": [{"for": ["amorphous SiO₂ with 1.4 free OH per nm²"], "about": "A model of a step in thermal atomic layer etching. Materials and reagents are varied systematically, so this pair needn't be a known or workable etch. A star marks what is bound to the surface. Each gas is the one written molecule, though some would condense or form dimers, as those of Al and Ga do strongly. Plane-wave PAW DFT on slabs in the DFT code, with no zero-point terms. A learned potential proposed the structures, r²SCAN+rVV10 converged them, and any other method is a single point on those. This sort of step hasn't been checked against measurements on surfaces. RPBE has no dispersion term, so can put a state that dispersion binds, as it does a large adsorbed molecule, far too high. The methods' agreement is therefore also counted without it. A value “on a cluster” is a hybrid's on the slab, corrected to the named method on a cluster that is cut from it, and so isn't independent of that hybrid's. A search with twice the effort and another seed led DFT to a highest saddle or a product over 0.1 eV lower in 8 of 28 repeated cases (by up to 1.19 eV), and to another sort of outcome in 3. On bare oxides alone, it found a lower one in 4 of 7. Products in which the halogen has also taken the site of one of the surface's O weren't sought, so the series leave out the few that turned up. "}, {"for": ["bare MgO(100)", "bare bixbyite In₂O₃(111)", "bare wurtzite ZnO(10-10)", "bare α-MoO₃(010)"], "about": "A model of a step in thermal atomic layer etching. Materials and reagents are varied systematically, so this pair needn't be a known or workable etch. A star marks what is bound to the surface. Each gas is the one written molecule, though some would condense or form dimers, as those of Al and Ga do strongly. Plane-wave PAW DFT on slabs in the DFT code, with no zero-point terms. A learned potential proposed the structures, r²SCAN+rVV10 converged them, and any other method is a single point on those. This sort of step hasn't been checked against measurements on surfaces. RPBE has no dispersion term, so can put a state that dispersion binds, as it does a large adsorbed molecule, far too high. The methods' agreement is therefore also counted without it. A search with twice the effort and another seed led DFT to a highest saddle or a product over 0.1 eV lower in 8 of 28 repeated cases (by up to 1.19 eV), and to another sort of outcome in 3. On bare oxides alone, it found a lower one in 4 of 7. Products in which the halogen has also taken the site of one of the surface's O weren't sought, so the series leave out the few that turned up. "}], "members": [{"member": "amorphous SiO₂ with 1.4 free OH per nm²", "note": "O* + POCl₃ → O–POCl₂* + Cl*. P goes to a bridging O of the same Si atom. The reacting Si is in a strained three-membered ring, so it's probably more reactive than most of a silica surface. It's on the prepared surface, which can rebuild to a lower form. Its own record lists a doubt.", "r²SCAN+rVV10": 1.43, "CCSD(T) on a cluster": 1.67, "HSE06-D3(BJ)": 1.41, "rev-vdW-DF2": 1.45, "RPBE": 2.38, "ωB97M-V": 1.52}, {"member": "bare MgO(100)", "note": "O* + POCl₃ → O–POCl₂* + Cl*. P goes to a bridging O of the same Mg atom. Its own record lists a doubt.", "r²SCAN+rVV10": -0.38, "HSE06-D3(BJ)": -0.61, "rev-vdW-DF2": -0.23, "RPBE": 0.72, "ωB97M-V": -0.35}, {"member": "bare bixbyite In₂O₃(111)", "note": "O* + POCl₃ → O–POCl₂* + Cl*. P goes to a bridging O that isn't bonded to that In atom. The ligand lands beside the reacting atom.", "r²SCAN+rVV10": -0.94, "HSE06-D3(BJ)": -1.0, "rev-vdW-DF2": -0.67, "RPBE": 0.39, "ωB97M-V": -0.98}, {"member": "bare wurtzite ZnO(10-10)", "note": "O* + POCl₃ → O–POCl₂* + Cl*. P goes to a bridging O of the same Zn atom.", "r²SCAN+rVV10": -0.89, "HSE06-D3(BJ)": -0.94, "rev-vdW-DF2": -0.67, "RPBE": 0.39, "ωB97M-V": -0.93}, {"member": "bare α-MoO₃(010)", "note": "O* + POCl₃ → O–POCl₂* + Cl*. P goes to a terminal O of the same Mo atom. HSE06-D3(BJ) is less sure here. Its own record lists a doubt.", "r²SCAN+rVV10": 1.62, "HSE06-D3(BJ)": 1.82, "rev-vdW-DF2": 1.69, "RPBE": 3.01, "ωB97M-V": 1.92}], "agreement": {"margin": 0.03, "all methods but CCSD(T) on a cluster and RPBE": {"on_each_member's_sign": {"agree": 5, "disagree": 0}, "on_each_pair's_order": {"agree": 9, "disagree": 0, "too_close_to_tell": 1}}, "all methods": {"on_each_member's_sign": {"agree": 2, "disagree": 3}, "on_each_pair's_order": {"agree": 9, "disagree": 0, "too_close_to_tell": 1}}, "HSE06-D3(BJ) against r²SCAN+rVV10": {"on_each_member's_sign": {"agree": 5, "disagree": 0}, "on_each_pair's_order": {"agree": 10, "disagree": 0}, "mean_difference": -0.032, "mean_absolute_difference_as_percent_of_the_mean_size": 10.6, "mean_absolute_difference_in_changes_between_members_as_percent_of_their_mean_size": 12.1}, "rev-vdW-DF2 against r²SCAN+rVV10": {"on_each_member's_sign": {"agree": 5, "disagree": 0}, "on_each_pair's_order": {"agree": 9, "disagree": 0, "too_close_to_tell": 1}, "mean_difference": 0.146, "mean_absolute_difference_as_percent_of_the_mean_size": 13.9, "mean_absolute_difference_in_changes_between_members_as_percent_of_their_mean_size": 8.7}, "ωB97M-V against r²SCAN+rVV10": {"on_each_member's_sign": {"agree": 5, "disagree": 0}, "on_each_pair's_order": {"agree": 10, "disagree": 0}, "mean_difference": 0.068, "mean_absolute_difference_as_percent_of_the_mean_size": 9.5, "mean_absolute_difference_in_changes_between_members_as_percent_of_their_mean_size": 10.9}, "RPBE against r²SCAN+rVV10": {"on_each_member's_sign": {"agree": 2, "disagree": 3}, "on_each_pair's_order": {"agree": 9, "disagree": 0, "too_close_to_tell": 1}, "mean_difference": 1.21, "mean_absolute_difference_as_percent_of_the_mean_size": 115.0, "mean_absolute_difference_in_changes_between_members_as_percent_of_their_mean_size": 14.9}}}, {"quantity": "the adsorption energy, in eV", "methods_and_checks": [{"for": ["amorphous SiO₂ with 1.4 free OH per nm²"], "about": "A model of a step in thermal atomic layer etching. Materials and reagents are varied systematically, so this pair needn't be a known or workable etch. A star marks what is bound to the surface. Each gas is the one written molecule, though some would condense or form dimers, as those of Al and Ga do strongly. Plane-wave PAW DFT on slabs in the DFT code, with no zero-point terms. A learned potential proposed the structures, r²SCAN+rVV10 converged them, and any other method is a single point on those. This sort of step hasn't been checked against measurements on surfaces. RPBE has no dispersion term, so can put a state that dispersion binds, as it does a large adsorbed molecule, far too high. The methods' agreement is therefore also counted without it. A value “on a cluster” is a hybrid's on the slab, corrected to the named method on a cluster that is cut from it, and so isn't independent of that hybrid's. A search with twice the effort and another seed led DFT to a highest saddle or a product over 0.1 eV lower in 8 of 28 repeated cases (by up to 1.19 eV), and to another sort of outcome in 3. On bare oxides alone, it found a lower one in 4 of 7. Products in which the halogen has also taken the site of one of the surface's O weren't sought, so the series leave out the few that turned up. "}, {"for": ["bare MgO(100)", "bare bixbyite In₂O₃(111)", "bare wurtzite ZnO(10-10)", "bare α-MoO₃(010)"], "about": "A model of a step in thermal atomic layer etching. Materials and reagents are varied systematically, so this pair needn't be a known or workable etch. A star marks what is bound to the surface. Each gas is the one written molecule, though some would condense or form dimers, as those of Al and Ga do strongly. Plane-wave PAW DFT on slabs in the DFT code, with no zero-point terms. A learned potential proposed the structures, r²SCAN+rVV10 converged them, and any other method is a single point on those. This sort of step hasn't been checked against measurements on surfaces. RPBE has no dispersion term, so can put a state that dispersion binds, as it does a large adsorbed molecule, far too high. The methods' agreement is therefore also counted without it. A search with twice the effort and another seed led DFT to a highest saddle or a product over 0.1 eV lower in 8 of 28 repeated cases (by up to 1.19 eV), and to another sort of outcome in 3. On bare oxides alone, it found a lower one in 4 of 7. Products in which the halogen has also taken the site of one of the surface's O weren't sought, so the series leave out the few that turned up. "}], "members": [{"member": "amorphous SiO₂ with 1.4 free OH per nm²", "note": "O* + POCl₃ → O–POCl₂* + Cl*. The reacting Si is in a strained three-membered ring, so it's probably more reactive than most of a silica surface. It's on the prepared surface, which can rebuild to a lower form. Its own record lists a doubt.", "r²SCAN+rVV10": -0.83, "CCSD(T) on a cluster": -0.9, "HSE06-D3(BJ)": -0.97, "rev-vdW-DF2": -0.73, "RPBE": 0.28, "ωB97M-V": -0.89}, {"member": "bare MgO(100)", "note": "O* + POCl₃ → O–POCl₂* + Cl*. The gas is bound as an adduct, by its P to the surface's O. It has pulled an O from its site. Its own record lists a doubt.", "r²SCAN+rVV10": -1.31, "HSE06-D3(BJ)": -1.65, "rev-vdW-DF2": -1.04, "RPBE": -0.05, "ωB97M-V": -1.31}, {"member": "bare bixbyite In₂O₃(111)", "note": "O* + POCl₃ → O–POCl₂* + Cl*. The ligand lands beside the reacting atom. ", "r²SCAN+rVV10": -1.1, "HSE06-D3(BJ)": -1.15, "rev-vdW-DF2": -0.86, "RPBE": -0.05, "ωB97M-V": -1.16}, {"member": "bare wurtzite ZnO(10-10)", "note": "O* + POCl₃ → O–POCl₂* + Cl*.", "r²SCAN+rVV10": -1.09, "HSE06-D3(BJ)": -1.15, "rev-vdW-DF2": -0.87, "RPBE": -0.06, "ωB97M-V": -1.13}, {"member": "bare α-MoO₃(010)", "note": "O* + POCl₃ → O–POCl₂* + Cl*. HSE06-D3(BJ) is less sure here. Its own record lists a doubt.", "r²SCAN+rVV10": -0.52, "HSE06-D3(BJ)": -0.54, "rev-vdW-DF2": -0.38, "RPBE": 0.35, "ωB97M-V": -0.55}], "agreement": {"margin": 0.03, "all methods but CCSD(T) on a cluster and RPBE": {"on_each_member's_sign": {"agree": 5, "disagree": 0}, "on_each_pair's_order": {"agree": 9, "disagree": 0, "too_close_to_tell": 1}}, "all methods": {"on_each_member's_sign": {"agree": 3, "disagree": 2}, "on_each_pair's_order": {"agree": 7, "disagree": 0, "too_close_to_tell": 3}}, "HSE06-D3(BJ) against r²SCAN+rVV10": {"on_each_member's_sign": {"agree": 5, "disagree": 0}, "on_each_pair's_order": {"agree": 9, "disagree": 0, "too_close_to_tell": 1}, "mean_difference": -0.122, "mean_absolute_difference_as_percent_of_the_mean_size": 12.6, "mean_absolute_difference_in_changes_between_members_as_percent_of_their_mean_size": 39.5}, "rev-vdW-DF2 against r²SCAN+rVV10": {"on_each_member's_sign": {"agree": 5, "disagree": 0}, "on_each_pair's_order": {"agree": 9, "disagree": 0, "too_close_to_tell": 1}, "mean_difference": 0.194, "mean_absolute_difference_as_percent_of_the_mean_size": 20.0, "mean_absolute_difference_in_changes_between_members_as_percent_of_their_mean_size": 23.8}, "ωB97M-V against r²SCAN+rVV10": {"on_each_member's_sign": {"agree": 5, "disagree": 0}, "on_each_pair's_order": {"agree": 9, "disagree": 0, "too_close_to_tell": 1}, "mean_difference": -0.038, "mean_absolute_difference_as_percent_of_the_mean_size": 3.9, "mean_absolute_difference_in_changes_between_members_as_percent_of_their_mean_size": 8.1}, "RPBE against r²SCAN+rVV10": {"on_each_member's_sign": {"agree": 3, "disagree": 2}, "on_each_pair's_order": {"agree": 7, "disagree": 0, "too_close_to_tell": 3}, "mean_difference": 1.06, "mean_absolute_difference_as_percent_of_the_mean_size": 109.7, "mean_absolute_difference_in_changes_between_members_as_percent_of_their_mean_size": 46.5}}}, {"quantity": "the reaction energy, in eV", "methods_and_checks": [{"for": ["amorphous SiO₂ with 1.4 free OH per nm²"], "about": "A model of a step in thermal atomic layer etching. Materials and reagents are varied systematically, so this pair needn't be a known or workable etch. A star marks what is bound to the surface. Each gas is the one written molecule, though some would condense or form dimers, as those of Al and Ga do strongly. Plane-wave PAW DFT on slabs in the DFT code, with no zero-point terms. A learned potential proposed the structures, r²SCAN+rVV10 converged them, and any other method is a single point on those. This sort of step hasn't been checked against measurements on surfaces. RPBE has no dispersion term, so can put a state that dispersion binds, as it does a large adsorbed molecule, far too high. The methods' agreement is therefore also counted without it. A value “on a cluster” is a hybrid's on the slab, corrected to the named method on a cluster that is cut from it, and so isn't independent of that hybrid's. A search with twice the effort and another seed led DFT to a highest saddle or a product over 0.1 eV lower in 8 of 28 repeated cases (by up to 1.19 eV), and to another sort of outcome in 3. On bare oxides alone, it found a lower one in 4 of 7. Products in which the halogen has also taken the site of one of the surface's O weren't sought, so the series leave out the few that turned up. "}, {"for": ["bare MgO(100)", "bare bixbyite In₂O₃(111)", "bare wurtzite ZnO(10-10)", "bare α-MoO₃(010)"], "about": "A model of a step in thermal atomic layer etching. Materials and reagents are varied systematically, so this pair needn't be a known or workable etch. A star marks what is bound to the surface. Each gas is the one written molecule, though some would condense or form dimers, as those of Al and Ga do strongly. Plane-wave PAW DFT on slabs in the DFT code, with no zero-point terms. A learned potential proposed the structures, r²SCAN+rVV10 converged them, and any other method is a single point on those. This sort of step hasn't been checked against measurements on surfaces. RPBE has no dispersion term, so can put a state that dispersion binds, as it does a large adsorbed molecule, far too high. The methods' agreement is therefore also counted without it. A search with twice the effort and another seed led DFT to a highest saddle or a product over 0.1 eV lower in 8 of 28 repeated cases (by up to 1.19 eV), and to another sort of outcome in 3. On bare oxides alone, it found a lower one in 4 of 7. Products in which the halogen has also taken the site of one of the surface's O weren't sought, so the series leave out the few that turned up. "}], "members": [{"member": "amorphous SiO₂ with 1.4 free OH per nm²", "note": "O* + POCl₃ → O–POCl₂* + Cl*. The reacting Si is in a strained three-membered ring, so it's probably more reactive than most of a silica surface. It's on the prepared surface, which can rebuild to a lower form. Its own record lists a doubt.", "r²SCAN+rVV10": -2.06, "CCSD(T) on a cluster": -2.06, "HSE06-D3(BJ)": -2.16, "rev-vdW-DF2": -1.68, "RPBE": -0.73, "ωB97M-V": -2.08}, {"member": "bare MgO(100)", "note": "O* + POCl₃ → O–POCl₂* + Cl*. Its own record lists a doubt.", "r²SCAN+rVV10": -1.74, "HSE06-D3(BJ)": -2.1, "rev-vdW-DF2": -1.39, "RPBE": -0.52, "ωB97M-V": -1.86}, {"member": "bare bixbyite In₂O₃(111)", "note": "O* + POCl₃ → O–POCl₂* + Cl*. It's to the lowest product that was found, and not the path's own. In that product the ligand is mainly on another metal atom than the reacting one.", "r²SCAN+rVV10": -4.1, "HSE06-D3(BJ)": -4.28, "rev-vdW-DF2": -3.45, "RPBE": -2.32, "ωB97M-V": -4.32}, {"member": "bare wurtzite ZnO(10-10)", "note": "O* + POCl₃ → O–POCl₂* + Cl*.", "r²SCAN+rVV10": -3.49, "HSE06-D3(BJ)": -3.67, "rev-vdW-DF2": -3.02, "RPBE": -2.02, "ωB97M-V": -3.72}, {"member": "bare α-MoO₃(010)", "note": "O* + POCl₃ → O–POCl₂* + Cl*. HSE06-D3(BJ) is less sure here. Its own record lists a doubt.", "r²SCAN+rVV10": 0.18, "rev-vdW-DF2": 0.37, "RPBE": 1.56, "ωB97M-V": 0.39}]}]}